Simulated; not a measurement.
{"series": "Paramagnetic pairs with N on a site of O in wurtzite ZnO, at the charge +1", "what_changes": "its partner (a small v is a vacancy)", "about": "These values are gathered from the members' own records, and the series may have further members that aren't given here. A pair of members is compared in the methods that have both. The methods disagree on it if two put it in opposite orders, each by more than any stated margin, and it's otherwise too close to tell if one is within that margin. Signs are counted likewise. A percentage is null where the mean size is within the margin. Agreement between methods doesn't show that they're right.", "quantities": [{"quantity": "the principal hyperfine coupling of ¹⁷O, for the shell and along the axis where it's largest in HSE06, in MHz", "methods_and_checks": ["These are calculated by DFT in VASP, in HSE06, a dielectric-dependent PBE0, r²SCAN and PBEsol, all at HSE06's static structure, with no spin–orbit coupling. Even in the hybrids, a small isotropic part can be off by tens of per cent or more for that reason, as each record's tests on radicals show. Each cell has one k-point. For the same spin density a coupling goes as 1/S. Against measured couplings, HSE06's median error in size was 7% for nuclei other than transition-metal guests' own, which passed our check, and 39% for those, which missed it: d³ and d⁵ ions were too small, and the d⁷ and d⁸ ions of Co, Ni and Cu too large."], "members": [{"member": "Ag_Zn, S = 1/2", "note": "another state is close; never the lowest charge", "HSE06": -92.8, "DD-PBE0": -91.1, "r²SCAN": -113.0, "PBEsol": -82.9}, {"member": "F_O, S = 1/2", "HSE06": -29.2, "DD-PBE0": -29.0, "r²SCAN": -32.1, "PBEsol": -27.3}, {"member": "Ga_Zn, S = 1/2", "HSE06": -27.6, "DD-PBE0": -27.5, "r²SCAN": -30.4, "PBEsol": -24.0}, {"member": "H_i, S = 1/2", "HSE06": -21.4, "DD-PBE0": -21.3, "r²SCAN": -24.1, "PBEsol": -19.2}, {"member": "In_Zn, S = 1/2", "HSE06": -25.9, "DD-PBE0": -25.7, "r²SCAN": -30.4, "PBEsol": -25.9}, {"member": "Li_i, S = 1/2", "HSE06": -24.8, "DD-PBE0": -24.9, "r²SCAN": -30.8, "PBEsol": -30.4}, {"member": "N_O, S = 1/2", "note": "never the lowest charge", "HSE06": -20.6, "DD-PBE0": -21.0, "r²SCAN": -25.2, "PBEsol": -29.5}, {"member": "v_Zn, S = 1", "HSE06": -78.5, "DD-PBE0": -75.9, "PBEsol": -52.8}]}, {"quantity": "the principal hyperfine coupling of ⁶⁷Zn, for the shell and along the axis where it's largest in HSE06, in MHz", "methods_and_checks": ["These are calculated by DFT in VASP, in HSE06, a dielectric-dependent PBE0, r²SCAN and PBEsol, all at HSE06's static structure, with no spin–orbit coupling. Even in the hybrids, a small isotropic part can be off by tens of per cent or more for that reason, as each record's tests on radicals show. Each cell has one k-point. For the same spin density a coupling goes as 1/S. Against measured couplings, HSE06's median error in size was 7% for nuclei other than transition-metal guests' own, which passed our check, and 39% for those, which missed it: d³ and d⁵ ions were too small, and the d⁷ and d⁸ ions of Co, Ni and Cu too large."], "members": [{"member": "Ag_Zn, S = 1/2", "note": "another state is close; never the lowest charge", "HSE06": -68.2, "DD-PBE0": -65.4, "r²SCAN": -38.4, "PBEsol": -19.0}, {"member": "F_O, S = 1/2", "HSE06": -38.6, "DD-PBE0": -38.3, "r²SCAN": -39.4, "PBEsol": -31.1}, {"member": "Ga_Zn, S = 1/2", "note": "The a of Zn is rough here, as it leaves out the core's polarisation. VASP's term for that is 15% of it in PBEsol.", "HSE06": -35.8, "DD-PBE0": -36.6, "r²SCAN": -43.8, "PBEsol": -25.0}, {"member": "H_i, S = 1/2", "HSE06": -45.5, "DD-PBE0": -45.9, "r²SCAN": -48.4, "PBEsol": -26.2}, {"member": "In_Zn, S = 1/2", "note": "The a of Zn is rough here, as it leaves out the core's polarisation. VASP's term for that is 16% of it in PBEsol.", "HSE06": -38.2, "DD-PBE0": -39.0, "r²SCAN": -44.5, "PBEsol": -24.4}, {"member": "Li_i, S = 1/2", "note": "The a of Zn is rough here, as it leaves out the core's polarisation. VASP's term for that is 48% of it in PBEsol.", "HSE06": -25.7, "DD-PBE0": -25.5, "r²SCAN": -27.0, "PBEsol": -22.6}, {"member": "N_O, S = 1/2", "note": "never the lowest charge", "HSE06": 32.2, "DD-PBE0": 32.8, "r²SCAN": 39.2, "PBEsol": 41.5}, {"member": "v_Zn, S = 1", "HSE06": 23.8, "DD-PBE0": 24.2, "r²SCAN": 25.4, "PBEsol": 30.8}], "agreement": {"margin": 1.0, "all methods": {"on_each_member's_sign": {"agree": 8, "disagree": 0}, "on_each_pair's_order": {"agree": 19, "disagree": 8, "too_close_to_tell": 1}}, "DD-PBE0 against HSE06": {"on_each_member's_sign": {"agree": 8, "disagree": 0}, "on_each_pair's_order": {"agree": 27, "disagree": 0, "too_close_to_tell": 1}, "mean_difference": 0.287, "mean_absolute_difference_as_percent_of_the_mean_size": 2.0, "mean_absolute_difference_in_changes_between_members_as_percent_of_their_mean_size": 3.2}, "r²SCAN against HSE06": {"on_each_member's_sign": {"agree": 8, "disagree": 0}, "on_each_pair's_order": {"agree": 21, "disagree": 4, "too_close_to_tell": 3}, "mean_difference": 2.39, "mean_absolute_difference_as_percent_of_the_mean_size": 18.7, "mean_absolute_difference_in_changes_between_members_as_percent_of_their_mean_size": 31.6}, "PBEsol against HSE06": {"on_each_member's_sign": {"agree": 8, "disagree": 0}, "on_each_pair's_order": {"agree": 20, "disagree": 6, "too_close_to_tell": 2}, "mean_difference": 15.0, "mean_absolute_difference_as_percent_of_the_mean_size": 39.0, "mean_absolute_difference_in_changes_between_members_as_percent_of_their_mean_size": 37.1}}}]}